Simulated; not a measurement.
{"property": "nucleation of a metal on a surface: a small cluster, flat against heaped", "metal": "Ir", "atoms": 4, "substrate": "bare TaC(100)", "series": ["Ir clusters on bare TaC(100), by the number of atoms", "Clusters of 4 atoms on bare TaC(100), by the metal", "Clusters of 4 Ir atoms, by the substrate"], "slab": "The slab was cut from the bulk crystal, with 4 atomic layers. The lowest 2 are held at the bulk's places. Its cell has 104 atoms. ", "method": "Plane-wave PAW DFT, with a dipole correction, a 3×3 k-mesh and 0.15 eV of Gaussian smearing, from which the energies are extrapolated to none. r²SCAN+rVV10 (cutoff 570 eV) chose the structures. RPBE (420 eV) and PBEsol (420 eV) relaxed those again wherever they give a value, with no wider search. All are on r²SCAN+rVV10's lattice. In the DFT code each final energy had a search for lower electronic states with collinear spins, which doesn't try every magnetic order. There is no spin–orbit, zero-point or thermal term, and no vibrations were calculated. The free atom is in each method's lowest state, which needn't be the real atom's.", "search": "The learned potentials PET-MAD-S v1.6.0 and PET-OMat-S v1.0.0 (with D3) and a third one relaxed 450 random, grown and altered starts, and any that split or came within 4.3 Å of its periodic image was dropped. r²SCAN+rVV10 at 450 eV on a 2×2 k-mesh shifted off Γ began to relax 16 of their low structures, and went on with 2, of which 2 had the full settings. A potential also chose some of the relaxations' steps, but every structure here ends on DFT's own forces (at most 0.06 eV/Å, or 0.08 in the other relaxed methods).", "definitions": "A cluster is heaped if an atom sits on top of others, or stands over 1.2 Å above one and clearly further from the slab, so an upright one counts. Any other is called flat, and can be tilted, puckered or even three-dimensional. Either may be a saddle. One under which a bond of the slab has parted counts apart, as reacted. Reactions, alloying and defects weren't searched for. But for their difference, the energies are of the lower of flat and heaped, and a positive binding is a gain.", "known_errors": "This method missed our own marks against measurements. In r²SCAN+rVV10, dimers' binding on metals had a median error of 47% (0.09 eV; always guessing the measured median gives 34%), too strong in 6 of 14, with the right sign in 10 of 11 changes over 0.1 eV. Lone atoms' binding, nearly all on metals, had a median error of 26% (0.53 eV; always guessing the measured median gives 15%), too strong in 21 of 26, with the right sign in 48 of 62 changes over 0.1 eV. Whether the flat cluster of six is the lower gave the observed wetting in 50 of 59 pairs, and wrongly said 'wets' in 9 and 'does not wet' in 0, while guessing that metals alone are wetted gets 50. No nitride, silica or passivated face was among these. A search of twice the effort from another seed, on 25 random pairs of this sort, ended over 0.1 eV lower for 8 of 129 structures and as much higher for 1 (by at most 1.2 eV, or 11% of that one's binding against free atoms). It found 6 forms that the first hadn't, and missed 3. With a denser mesh (and a metal one layer thicker) or a wider sheet, the binding per atom of 12 clusters of four against free atoms moved by at most 0.09 eV (2%). Heaped less flat moved by at most 0.11 eV (10% of its mean size), but for one case whose new search missed the lowest heap, by 2.0 eV.", "energies_eV": {"heaped less flat, for the whole cluster (positive if flat is lower)": {"r²SCAN+rVV10": 0.44, "RPBE": 0.16, "PBEsol": 0.46}, "binding per atom, against lone adatoms": {"r²SCAN+rVV10": 0.78, "RPBE": 0.62, "PBEsol": 0.78}, "binding of the last atom, against a lone adatom": {"r²SCAN+rVV10": 0.94, "RPBE": 0.73, "PBEsol": 0.9}, "energy per atom over the bulk metal": {"r²SCAN+rVV10": 1.12, "RPBE": 0.92, "PBEsol": 1.13}, "binding per atom, against free atoms": {"r²SCAN+rVV10": 6.46, "RPBE": 5.61, "PBEsol": 7.24}, "binding against two clusters, of 2 and 2 atoms": {"r²SCAN+rVV10": 0.95, "RPBE": 0.78, "PBEsol": 0.9}}, "agreement_on_the_sign": {"heaped less flat, for the whole cluster (positive if flat is lower)": "all 3 methods agree", "binding per atom, against lone adatoms": "all 3 methods agree"}, "structures_in_r²SCAN+rVV10": {"surface_cell_ang": [[11.35, 0.0], [0.0, 11.35]], "flat": {"shape": "a line", "raised_atoms": 0, "distances_between_neighbours_ang": [2.66, 2.66, 2.68], "each_atom's_nearest_in_the_slab_ang": ["C 1.97", "C 1.90", "C 1.90", "C 1.97"], "heights_over_the_clean_slab's_highest_atom_but_H_ang": [1.74, 1.7, 1.7, 1.74], "largest_move_of_a_slab_atom_but_H_ang": 0.18, "bader_charge_e": -1.98, "atoms'_Hirshfeld_moments_muB": [0.0, 0.0, 0.0, 0.0], "moment_of_the_cell_muB": 0.0, "work_function_eV": 4.1, "binding_within_the_cluster_lifted_off_and_frozen_eV": 8.05, "binding_of_that_frozen_cluster_to_the_slab_eV": 17.79, "distance_to_its_periodic_image_ang": 6.5, "atoms_from_its_middle_ang": ["Ir 2.22 3.32 0.02", "Ir 0.75 1.11 -0.02", "Ir -0.75 -1.11 -0.02", "Ir -2.22 -3.32 0.02"], "nearest_slab_atoms_ang": ["C 0.86 1.28 -1.90", "C -0.86 -1.28 -1.90", "C 2.65 3.97 -1.79", "C -2.65 -3.97 -1.79", "Ta -3.14 -1.70 -1.77", "Ta 3.14 1.70 -1.77", "Ta -0.37 -3.56 -1.78", "Ta 0.37 3.56 -1.78", "Ta -1.40 0.94 -1.78", "Ta 1.40 -0.94 -1.78", "Ta 4.84 4.38 -1.87", "Ta -4.84 -4.38 -1.87"]}, "heaped": {"shape": "three-dimensional", "raised_atoms": 1, "distances_between_neighbours_ang": [2.47, 2.5, 2.51, 2.75, 2.75], "each_atom's_nearest_in_the_slab_ang": ["C 1.91", "C 1.94", "C 1.94", "Ta 3.45"], "heights_over_the_clean_slab's_highest_atom_but_H_ang": [1.7, 1.73, 1.73, 3.37], "largest_move_of_a_slab_atom_but_H_ang": 0.19, "bader_charge_e": -1.61, "atoms'_Hirshfeld_moments_muB": [0.0, 0.0, 0.0, 0.0], "moment_of_the_cell_muB": 0.0, "work_function_eV": 4.25, "binding_within_the_cluster_lifted_off_and_frozen_eV": 11.28, "binding_of_that_frozen_cluster_to_the_slab_eV": 14.13, "distance_to_its_periodic_image_ang": 7.7, "atoms_from_its_middle_ang": ["Ir -1.42 -0.29 -0.43", "Ir 0.16 1.96 -0.40", "Ir 0.90 -1.75 -0.40", "Ir 0.37 0.08 1.23"], "nearest_slab_atoms_ang": ["C -1.65 -0.33 -2.33", "C 1.01 -2.10 -2.30", "C 0.13 2.34 -2.30", "Ta 0.67 0.13 -2.20", "Ta -1.24 -2.57 -2.16", "Ta -2.13 1.91 -2.16", "Ta 3.23 -1.64 -2.23", "Ta 2.35 2.76 -2.23", "Ta -3.84 -0.76 -2.23", "Ta 1.45 -4.27 -2.25", "Ta -0.32 4.50 -2.25"]}}, "lone_adatom": {"binding_against_the_free_atom_eV": {"r²SCAN+rVV10": 5.68, "RPBE": 4.99, "PBEsol": 6.46}, "in_r²SCAN+rVV10": {"each_atom's_nearest_in_the_slab_ang": ["C 1.89"], "heights_over_the_clean_slab's_highest_atom_but_H_ang": [1.68], "largest_move_of_a_slab_atom_but_H_ang": 0.18, "bader_charge_e": -0.63, "atoms'_Hirshfeld_moments_muB": [0.0], "moment_of_the_cell_muB": 0.0, "work_function_eV": 3.63}}, "free_atom's_unpaired_electrons": {"r²SCAN+rVV10": 3.0, "RPBE": 3.0, "PBEsol": 3.0}, "bulk_metal_cohesive_energy_eV": {"r²SCAN+rVV10": 7.58, "RPBE": 6.53, "PBEsol": 8.38}, "clean_slab_in_r²SCAN+rVV10": {"work_function_eV": 3.57}, "other_runs": "Those of the lone adatom, the clean slab and the other references are in this pair's record of two atoms, and each smaller cluster's in its own.", "run_times": ["relaxations with a learned potential, and not DFT, 5 runs (108 atoms): 1 to 19 s each on one shared H100.", "search for a cluster's structures on the learned potential PET-MAD-S v1.6.0 (108 atoms): 300 s on 8 vCPUs (AMD EPYC).", "search for a cluster's structures on the learned potential PET-OMat-S v1.0.0 (108 atoms): 275 s on 8 vCPUs (AMD EPYC).", "r²SCAN+rVV10 points of a first look at a cluster, in the DFT code, 8 runs (108 atoms): 254 to 584 s each on 16 vCPUs (AMD EPYC, Intel Xeon).", "r²SCAN+rVV10 points of a first look at a cluster (first steps chosen on PET-OMat-S v1.0.0, corrected to them), in the DFT code, 4 runs (108 atoms): 242 to 536 s each on 16 vCPUs (AMD EPYC, Intel Xeon).", "r²SCAN+rVV10 points of a first look at a cluster (first steps chosen on PET-MAD-S v1.6.0, corrected to them), in the DFT code, 4 runs (108 atoms): 342 to 654 s each on 16 vCPUs (AMD EPYC, Intel Xeon).", "r²SCAN+rVV10 points that relax a cluster (first steps chosen on PET-MAD-S v1.6.0, corrected to them), in the DFT code, 2 runs (108 atoms): 92 to 286 s each on 8 vCPUs (AMD EPYC, Intel Xeon).", "r²SCAN+rVV10 points that relax a cluster, with the search for lower states (first steps chosen on PET-MAD-S v1.6.0, corrected to them), in the DFT code, 2 runs (108 atoms): 906 to 953 s each on 32 vCPUs (AMD EPYC).", "RPBE points that relax a cluster, with the search for lower states (first steps chosen on PET-MAD-S v1.6.0, corrected to them), in the DFT code, 2 runs (108 atoms): 386 to 412 s each on 32 vCPUs (AMD EPYC).", "PBEsol points that relax a cluster, with the search for lower states (first steps chosen on PET-MAD-S v1.6.0, corrected to them), in the DFT code, 2 runs (108 atoms): 268 to 409 s each on 32 vCPUs (AMD EPYC).", "r²SCAN+rVV10 single points of a cluster lifted off its slab, with the search for lower states, in the DFT code, 2 runs (4 atoms): 712 to 713 s each on 8 vCPUs (AMD EPYC, Intel Xeon)."]}